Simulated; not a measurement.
{"formula": "SnSbBS4", "space_group": "P2_1", "property": "phonon spectrum", "method": {"name": "harmonic phonons by finite displacements in r²SCAN+rVV10", "program": "The DFT code for the forces and phonopy 4.13 for the interpolation, with our own scripts for the force constants and sums", "known_error": "In our tests of r²SCAN on insulators without moments, the highest optical frequency at Γ, without any longitudinal shift, was typically 1.3% from the measured one (91 crystals) and the entropy at 298 K 1.2% (62), with nine in ten within about 6 and 4%, but one soft polar mode was 30% too low."}, "notes": ["The force constants are from frozen waves at 8 distinct wavevectors, on a superlattice that is at least 11 Å across.", "The LO–TO splitting is from Born charges and ε∞ found by perturbation theory with r²SCAN.", "The optical frequencies at Γ are without the shift of the longitudinal modes.", "The sums over the modes are given whether or not the crystal survives to each temperature, and leave out anharmonicity and thermal expansion.", "An instability between the calculated wavevectors could be missed, as could a weak one to a uniform strain.", "The Debye temperature is that of a Debye spectrum with the same mean frequency, and can lie far from the usual one, which rests on the sound waves.", "Wavevectors q are in the reciprocal axes of the conventional cell.", "The values leave out spin–orbit coupling.", "The remaining notes are on the crystal's structure and ground state.", "The gap in r²SCAN+rVV10 is typically 20 to 30% too narrow, by our tests."], "caution": "Some of these results are doubtful; see the notes after them.", "values": {"has_imaginary_modes": null, "highest_frequency_cm-1": 915, "optical_frequencies_at_gamma_cm-1": [39, 44, 54, 66, 71, 72, 73, 80, 87, 91, 99, 114, 122, 125, 131, 157, 162, 187, 207, 211, 214, 224, 235, 241, 250, 294, 295, 300, 303, 368, 371, 426, 428, 470, 470, 858, 863, 896, 906], "highest_longitudinal_frequency_at_gamma_cm-1": 915, "frequencies_at_zone_boundary_cm-1": {"q = (0, 0, 1/2)": [13, 28, 35, 37, 44, 53, 68, 69, 71, 74, 76, 82, 93, 101, 116, 123, 127, 132, 157, 161, 187, 207, 212, 221, 225, 239, 241, 251, 296, 298, 305, 309, 369, 372, 426, 428, 470, 470, 859, 861, 899, 904], "q = (1/2, 0, 1/2)": [29, 29, 42, 44, 53, 53, 66, 69, 70, 74, 76, 85, 95, 96, 117, 125, 129, 133, 164, 165, 189, 203, 210, 213, 225, 239, 249, 255, 294, 296, 300, 302, 364, 368, 426, 427, 470, 470, 860, 865, 901, 911], "q = (1/2, 0, 0)": [33, 38, 44, 44, 48, 56, 65, 67, 70, 73, 77, 82, 95, 95, 116, 124, 133, 134, 163, 164, 188, 205, 209, 216, 224, 239, 247, 256, 294, 297, 300, 307, 363, 369, 427, 427, 469, 470, 862, 863, 903, 911], "q = (1/2, 1/2, 1/2)": [40, 40, 53, 53, 71, 71, 76, 76, 80, 80, 92, 92, 109, 109, 118, 118, 140, 140, 156, 156, 199, 199, 213, 213, 245, 245, 266, 266, 294, 294, 331, 331, 342, 342, 420, 420, 456, 456, 871, 871, 899, 899], "q = (0, 1/2, 0)": [41, 41, 45, 45, 66, 66, 79, 79, 82, 82, 88, 88, 107, 107, 117, 117, 138, 138, 153, 153, 198, 198, 215, 215, 247, 247, 260, 260, 296, 296, 333, 333, 349, 349, 420, 420, 456, 456, 870, 870, 896, 896], "q = (1/2, 1/2, 0)": [41, 41, 55, 55, 67, 67, 77, 77, 82, 82, 94, 94, 108, 108, 114, 114, 142, 142, 156, 156, 198, 198, 213, 213, 245, 245, 266, 266, 295, 295, 331, 331, 342, 342, 421, 421, 456, 456, 869, 869, 901, 901], "q = (0, 1/2, 1/2)": [41, 41, 54, 54, 64, 64, 73, 73, 85, 85, 89, 89, 107, 107, 115, 115, 140, 140, 153, 153, 197, 197, 215, 215, 247, 247, 260, 260, 297, 297, 333, 333, 349, 349, 420, 420, 456, 456, 868, 868, 895, 895]}, "dispersion_cm-1": {"(ζ, 0, 0)": {"ζ = 0": [0, 0, 0, 39, 44, 54, 66, 72, 72, 74, 80, 87, 91, 100, 114, 122, 131, 132, 157, 163, 187, 208, 211, 218, 225, 235, 241, 257, 295, 300, 303, 307, 368, 373, 426, 429, 470, 470, 858, 863, 896, 915], "ζ = 1/4*": [14, 27, 35, 40, 46, 56, 64, 70, 73, 74, 78, 83, 94, 97, 116, 123, 131, 133, 159, 164, 188, 206, 210, 217, 223, 238, 244, 256, 294, 298, 301, 307, 365, 371, 427, 428, 469, 470, 859, 863, 899, 913], "ζ = 1/2": [33, 38, 44, 44, 48, 56, 65, 67, 70, 73, 77, 82, 95, 95, 116, 124, 133, 134, 163, 164, 188, 205, 209, 216, 224, 239, 247, 256, 294, 297, 300, 307, 363, 369, 427, 427, 469, 470, 862, 863, 903, 911]}, "(0, ζ, 0)": {"ζ = 0": [0, 0, 0, 39, 47, 56, 66, 71, 73, 80, 87, 90, 99, 106, 121, 125, 131, 136, 157, 162, 192, 207, 214, 214, 233, 235, 248, 250, 295, 300, 301, 316, 368, 371, 426, 428, 470, 470, 863, 876, 897, 906], "ζ = 1/4*": [15, 25, 40, 53, 62, 64, 72, 73, 75, 84, 91, 93, 104, 104, 118, 123, 134, 136, 151, 157, 193, 203, 212, 214, 242, 243, 253, 255, 293, 298, 313, 323, 360, 363, 423, 424, 463, 464, 865, 874, 896, 902], "ζ = 1/2": [41, 41, 45, 45, 66, 66, 79, 79, 82, 82, 88, 88, 107, 107, 117, 117, 138, 138, 153, 153, 198, 198, 215, 215, 247, 247, 260, 260, 296, 296, 333, 333, 349, 349, 420, 420, 456, 456, 870, 870, 896, 896]}, "(0, 0, ζ)": {"ζ = 0": [0, 0, 0, 39, 44, 54, 66, 72, 72, 73, 82, 87, 91, 105, 114, 122, 130, 131, 157, 163, 187, 207, 211, 221, 225, 240, 241, 251, 295, 300, 303, 311, 368, 372, 426, 428, 470, 470, 858, 863, 896, 906], "ζ = 1/4*": [9, 16, 27, 38, 43, 53, 67, 71, 73, 75, 80, 84, 92, 102, 116, 122, 129, 132, 157, 162, 187, 207, 211, 221, 225, 240, 241, 251, 296, 299, 304, 310, 368, 372, 426, 428, 470, 470, 858, 862, 897, 905], "ζ = 1/2": [13, 28, 35, 37, 44, 53, 68, 69, 71, 74, 76, 82, 93, 101, 116, 123, 127, 132, 157, 161, 187, 207, 212, 221, 225, 239, 241, 251, 296, 298, 305, 309, 369, 372, 426, 428, 470, 470, 859, 861, 899, 904]}}, "density_of_states": {"bin_width_cm-1": 50, "percent_of_modes": [8, 22, 12, 8, 12, 9, 6, 4, 5, 5, 0, 0, 0, 0, 0, 0, 0, 7, 2]}, "mean_frequency_cm-1": 258, "mean_frequency_by_element_cm-1": {"Sn": 87, "Sb": 112, "B": 646, "S": 240}, "debye_temperature_of_the_mean_frequency_K": 495, "widest_gap_cm-1": 387, "branch_groups": [{"branches": 18, "range_cm-1": [0, 143], "kinetic_energy_percent": {"S": 44, "Sn": 29, "Sb": 25}}, {"branches": 2, "range_cm-1": [151, 165], "kinetic_energy_percent": {"S": 59, "Sb": 29, "B": 11}}, {"branches": 8, "range_cm-1": [187, 266], "kinetic_energy_percent": {"S": 84}}, {"branches": 4, "range_cm-1": [292, 333], "kinetic_energy_percent": {"S": 88}}, {"branches": 2, "range_cm-1": [342, 374], "kinetic_energy_percent": {"S": 92}}, {"branches": 2, "range_cm-1": [420, 429], "kinetic_energy_percent": {"B": 80, "S": 19}}, {"branches": 2, "range_cm-1": [456, 470], "kinetic_energy_percent": {"S": 93}}, {"branches": 2, "range_cm-1": [857, 876], "kinetic_energy_percent": {"B": 85, "S": 15}}, {"branches": 2, "range_cm-1": [895, 915], "kinetic_energy_percent": {"B": 84, "S": 16}}], "zero_point_energy_meV_per_atom": 48.0, "vibrational_free_energy_meV_per_atom": {"50 K": 47, "100 K": 43, "200 K": 24, "298 K": -4, "600 K": -129, "1000 K": -353}, "vibrational_entropy_J_per_K_mol_atoms": {"50 K": 5.0, "100 K": 12.2, "200 K": 23.4, "298 K": 31.4, "600 K": 47.2, "1000 K": 59.5}, "isochoric_heat_capacity_J_per_K_mol_atoms": {"50 K": 7.5, "100 K": 13.3, "200 K": 18.8, "298 K": 21.2, "600 K": 23.7, "1000 K": 24.4}, "isochoric_specific_heat_at_298_K_J_per_g_K": 0.39, "mean_on_site_force_constant_N_per_m": {"Sn": 75, "Sb": 141, "B": 317, "S": 156}, "rms_displacement_along_one_axis_at_298_K_Å": null, "rms_displacement_along_one_axis_at_0_K_Å": null, "rms_displacement_by_axis_at_298_K_Å": null}, "structure": {"cell": {"a": 5.976, "b": 6.22, "c": 9.264, "beta": 108.03}, "sites": [["Sn", "2a", 0.2311, 0, 0.4376], ["Sb", "2a", 0.1975, 0.9277, 0.8389], ["B", "2a", 0.3386, 0.4254, 0.8007], ["S", "2a", 0.0586, 0.4209, 0.8367], ["S", "2a", 0.0884, 0.411, 0.4205], ["S", "2a", 0.4872, 0.1786, 0.7814], ["S", "2a", 0.4945, 0.6712, 0.7931]], "relaxed_in": "r²SCAN+rVV10", "starting_structure": "a guess, made by putting other elements into another crystal's structure, and relaxing or resizing it with learned potentials"}, "ground_state": {"method": "r²SCAN+rVV10", "program": "dft", "energy_above_hull_meV_per_atom": 0, "magnetic_order": "none"}, "notes_on_the_results": {"notes": ["No mode is imaginary at the wavevectors that were calculated. Between them the interpolation dips to 9i cm⁻¹ in a few modes, which is probably its own error. Calculated directly at q = (1/8, 0, 1/8), where it gave 8i, the lowest mode is 14 cm⁻¹.", "The zone's boundary is listed only where a wave doubles the cell. The softest mode there has 34% of its kinetic energy on Sn, 33% on S and 31% on Sb, and moves the atoms mostly along b.", "The displacements are unsettled and may be far off, and the sums at 50 to 200 K are less sure than the rest, since they rest on the longest waves, which the interpolation makes too soft.", "A mode at Γ or on the zone's boundary is too soft, beside the calculation's noise, to be sure of its frequency or that it's real.", "The dispersion's lines are in the reciprocal axes of the conventional cell, and run from Γ up to the wave that doubles the primitive cell. A point with * is interpolated, which is least sure for the lowest branches, and can make a real mode imaginary. At ζ = 0 the longitudinal modes have their shift for that direction. Here the interpolation may well make the lowest modes too soft."]}, "run_times": {"this_property": ["r²SCAN+rVV10 single point, 213 runs: from 9 s (14 atoms, 96 k-points) to 2.3 min (112 atoms, 15 k-points) on 16 vCPUs (AMD EPYC), summing to 1.7 h.", "r²SCAN DFPT permittivity and Born charges with their ground state (14 atoms, 60 k-points, further k-points of its own for the field's response): 22 s on 16 vCPUs (AMD EPYC).", "phonopy, phonon spectrum and thermal properties from given force constants (14 atoms): 9 s on 4 vCPUs (Intel Xeon).", "phonopy, phonon density of states from given force constants (14 atoms): 3 s on 4 vCPUs (Intel Xeon).", "phonopy, phonon dispersion from given force constants (14 atoms): 1 s on 4 vCPUs (Intel Xeon).", "Together these used 27 vCPU-hours."]}}